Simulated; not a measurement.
{"formula": "Rb2IrH7", "space_group": "C2/c", "property": "elastic stiffness", "method": {"name": "r²SCAN, from the stresses under small strains with the atoms relaxed, at 0 K", "program": "dft", "known_error": "In our tests of r²SCAN on semiconductors and insulators without moments, the bulk modulus was typically 6% from the measured one (167 crystals), and the shear modulus 4%, mostly too high (57)."}, "notes": ["The values leave out spin–orbit coupling.", "The remaining notes are on the crystal's structure and ground state.", "The gap in r²SCAN is typically 20 to 30% too narrow, by our tests.", "With spin–orbit coupling a gap in r²SCAN is usually too narrow, so it needn't be nearer the real one than the gap without."], "caution": "Some of these results are doubtful; see the notes after them.", "values": {"bulk_modulus_GPa": null, "shear_modulus_GPa": null, "young_modulus_GPa": null, "poisson_ratio": null, "elastically_stable": null, "elastic_constants_GPa": null, "density_g_per_cm3": 4.06}, "structure": {"cell": {"a": 13.287, "b": 5.369, "c": 10.634, "beta": 127.02}, "sites": [["Rb", "8f", 0.1575, 0.0005, 0.0531], ["Ir", "4e", 0, 0.4964, 0.25], ["H", "4e", 0, 0.7969, 0.25], ["H", "8f", 0.0604, 0.2534, 0.2239], ["H", "8f", 0.0788, 0.4002, 0.6887], ["H", "8f", 0.1259, 0.4971, 0.4386]], "relaxed_in": "r²SCAN", "starting_structure": "a guess, made by putting other elements into another crystal's structure, and relaxing or resizing it with learned potentials"}, "ground_state": {"method": "r²SCAN", "program": "dft", "energy_above_hull_meV_per_atom": 8, "magnetic_order": "none"}, "notes_on_the_results": {"notes": ["A strain of about 1% moves atoms by up to 0.69 Å, too far for the stresses to be taken as linear in it, so there are no reliable elastic constants. The crystal is very soft along that motion, or unstable. Atoms of the site H1, counting that element's sites in the structure's order, move furthest, one of them roughly along a, under the strain ε₅ = −1.5%, ε₆ = +1.5% (x along a and y in the plane of a and b).", "A linear fit to the stresses all the same gives, in GPa, C₁₁ = 29.3, C₁₂ = 1.9, C₁₃ = 11.0, C₂₂ = 31.1, C₂₃ = 8.3, C₃₃ = 14.3, C₄₄ = 9.2, C₅₅ = 10.5, C₆₆ = 0.5, C₁₅ = 8.1, C₂₅ = 2.2, C₃₅ = 2.4, C₄₆ = 3.8 (atoms relaxed under strains of about 1%, x along a and y in the plane of a and b). By those the crystal would be mechanically unstable, but such a fit can't show that it is. These numbers may be far off, and don't count as results.", "The remaining notes are on the crystal's structure and ground state.", "The crystal lies 8 meV per atom above another structure of this formula, one from our own calculations in space group P2_1."]}, "run_times": {"this_property": ["r²SCAN relaxation in a fixed cell for the elastic constants, 8 runs (20 atoms, 72 k-points): from 9 s (4 steps) to 37 s (5 steps) on 16 vCPUs, summing to 2.8 min."]}}